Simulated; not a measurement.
{"reaction": "Sc(OH)2Cl + H2O → Sc(OH)3 + HCl", "what": "Protolysis in the gas: the OH of H2O takes the place of Cl on Sc, and that leaves with its H.", "about": "One reaction of two uncharged molecules in the gas. The first is a precursor for atomic layer or chemical vapour deposition, a fragment of one or the product of its earlier exchanges, and the other a co-reactant, etchant, by-product or radical that it may meet. Such reactions run where doses overlap, and are only analogues of those on a surface. The reaction was listed by rule, so the same pair may react faster in another way, and its molecules may never have been made. Each is taken as a monomer, though some, such as BH3 and many of Al's, dimerise. Formulas show which atoms are joined, and no multiple bonds.", "method": {"program": "PySCF 2.15.1, in Gaussian basis sets with density fitting. Elements beyond Kr have scalar-relativistic core potentials, and lighter ones no relativity.", "search": "The learned potential OrbMol-v2 searched each molecule's shapes, conformers and spins. It sought the path from random guesses with the bonds half made, and by drawing the free molecules together, and followed each saddle down on both sides. Isomers of one complex are taken to interconvert freely.", "structures": "The lowest few forms of each molecule and the lowest path's saddles were relaxed in ωB97X-D3(BJ), in def2-TZVP with def2-SVP on C and H. So were that path's intermediates, and the reactants' complex and the deepest one where the potential binds them by over 34 kJ/mol, in one whole spin. That functional also gave the harmonic vibrations (by finite differences), the dipoles, the Mayer bond orders and the Hirshfeld charges, whose free atoms are spherical, spin-restricted Hartree–Fock ones.", "energies": "Single points on those structures in def2-TZVPD, with no counterpoise correction. ωB97M-V is the main method, and each molecule has the spin that is lowest in it. Open shells are unrestricted, and so is a singlet saddle, pair's complex or molecule with a partly filled d shell, where ωB97X-D3(BJ) finds that lower. Those states were tested for stability only in that functional, from which the others start. The d⁰ molecules of Cr, Ru and Os were tested too, unless a doubt says otherwise, but are taken as open shells only where all four functionals prefer that by 8 kJ/mol or more, since exact exchange favours it. Other singlet molecules are restricted and untested. r²SCAN has no exact exchange, and usually puts barriers too low. Spin–orbit coupling is left out, but for the levels of free O, OH and halogen atoms, which are from separate first-order PBE0 runs in our DFT code.", "CCSD(T)": "On restricted Hartree–Fock orbitals with a frozen core, in def2-TZVPP, plus MP2's change on going to def2-QZVPP. It isn't extrapolated to a complete basis. Transition metals' outer s and p shells, and the d shells of Ga to Br and In to I, are correlated in these valence bases with no counterpoise correction, which overbinds their saddles and complexes (by up to 26 kJ/mol, or 39%, in a few tests in MP2).", "thermal_terms": "Ideal gases at 1 bar, of rigid rotors with unscaled harmonic vibrations, each in one conformer. The entropy of modes under about 100 cm⁻¹ is damped by Grimme's formula. All the methods share these terms.", "rates": "Transition-state theory from the free reactants over each saddle, with Eckart's tunnelling. That is in series with their meeting, as hard spheres 5 Å across, and with the products' parting, by detailed balance with such a meeting (or for a single product, with its falling apart at kT/h). They're forward rates, in the limit of high pressure, with any complex in a steady state. An error of 10 kJ/mol changes one eightfold at 300 °C. The shared entropies' error can be tenfold too, and isn't in the spread."}, "known_errors": ["Against measurements on small molecules, ωB97M-V missed three of our five marks. Its reaction enthalpies are off by 7 kJ/mol on average (8%) in 27 cases with no transition metal, which passed, and by 20 (24%) in 14 with one, which missed. Its 16 rates of abstraction are off threefold on average, which passed. Its 12 other rates are off twentyfold, and their changes between like cases by 106%, which missed. The worst are its only two of transition metals: Ti(NMe2)4 with NH3 is ten million times too slow, for no known reason, and Fe(CO)4 with H2, which changes spin, 20,000 times too fast. Its 20 activation energies are off by 7 kJ/mol (42%), which missed. In that order CCSD(T), which lacks that Ti case, is off by 6%, 16%, elevenfold, eightfold and 21%. Four more cases have no calculated rate. Nearly all the rates are of silanes and germanes, and none is of Mo, W, Ru, Rh or Ir, nor of an exchange between centres, a silylation, an addition to an oxo or a transfer of O.", "In 47 random cases with a rate, most of them small, a separate search from other random starts gave one over ten times higher in 1 (2%), by 300,000 times, and over ten times lower in 2.", "DFT refines only the potential's lowest saddle for a stage, unless that fails. "], "molecules": {"Sc(OH)2Cl": {"spin": "singlet", "reacting_bonds": ["Sc–Cl 2.33 Å, order 0.95"], "charges_e": ["Sc +0.81"], "dipole_D": 3.71, "symmetry_number": 2}, "H2O": {"spin": "singlet", "reacting_bonds": ["H–O 0.96 Å, order 1.00"], "dipole_D": 2.05, "symmetry_number": 2}, "Sc(OH)3": {"spin": "singlet", "reacting_bonds": ["Sc–O 1.88 Å, order 0.91"], "charges_e": ["Sc +0.85"], "dipole_D": 0.06, "symmetry_number": 6}, "HCl": {"spin": "singlet", "reacting_bonds": ["H–Cl 1.28 Å, order 0.99"], "dipole_D": 1.26, "symmetry_number": 1}}, "reaction_enthalpy_at_298_K_kJ_mol": {"ωB97M-V": 47.3, "PW6B95-D3(BJ)": 49.5, "PBE0-D3(BJ)": 53.0, "r²SCAN-D4": 50.9, "CCSD(T)": 46.0, "range": "7.0 kJ/mol, 14% of their mean size", "signs": "agree"}, "of_which_zero_point_kJ_mol": -9.5, "reaction_entropy_at_298_K_J_mol_K": -5.5, "ωB97M-V_reaction_free_energy_at_1_bar_kJ_mol": {"100 °C": 49.3, "200 °C": 49.7, "300 °C": 49.9, "400 °C": 49.9}, "paths": [{"whole_spin": "singlet", "tries": 76, "path": "The lowest found. A lower one may exist.", "stages": [{"no_barrier": "On the potential the free products can fall together into the reactants' complex with no barrier. ωB97X-D3(BJ) single points at 20 places on that approach, from +0 to -175 kJ/mol over those molecules in their lowest spins, show none over 4 kJ/mol, though one between two of them wouldn't show, and that functional and basis tend to bind more than ωB97M-V does."}], "lowest_complexes_found": [{"what": "the reactants' complex", "enthalpy_over_the_free_reactants_at_298_K_kJ_mol": {"ωB97M-V": -98.8, "PW6B95-D3(BJ)": -94.1, "PBE0-D3(BJ)": -96.4, "r²SCAN-D4": -99.8, "range": "5.7 kJ/mol, 6% of their mean size", "signs": "agree"}, "entropy_at_298_K_J_mol_K": -125.6, "parting": ["Sc–Cl 2.37 Å, order 0.86", "H–O 0.97 Å, order 0.94"], "forming": ["Sc–O 2.24 Å, order 0.34", "H–Cl 2.72 Å, order 0.03"], "charge_on_the_first_reactants_atoms_e": -0.24}]}], "rates": {"no_saddle": "The methods enter only by the reaction's free energy, so their agreement says nothing of the rate's error.", "°C": [100, 200, 300, 400], "log10_rate_constant_cm3_per_molecule_and_s": {"ωB97M-V": [-16.3, -14.8, -13.8, -13.1], "PW6B95-D3(BJ)": [-16.6, -15.0, -14.0, -13.3], "PBE0-D3(BJ)": [-17.1, -15.4, -14.3, -13.6], "r²SCAN-D4": [-16.8, -15.2, -14.1, -13.4], "CCSD(T)": [-16.1, -14.7, -13.7, -13.0], "range": [1.0, 0.7, 0.6, 0.6]}, "ωB97M-V_log10_chance_per_collision": [-7.0, -5.6, -4.7, -4.0], "ωB97M-V_limited_at_300_°C_by": "the products' parting, so this is only a ceiling, and the need to line up can make the real rate far lower"}, "doubts": ["Some of these results are doubtful; see the notes after them."], "notes_on_the_results": {"doubts": ["Sc(OH)3 has an imaginary mode, of 88i cm⁻¹, which is counted as real. A lower structure may lie near."]}, "run_times": ["search over shapes, conformers and spins, with the learned potential OrbMol-v2, 4 runs (2 to 7 atoms): 10 to 39 s each on 4 vCPUs (AMD EPYC, Intel Xeon).", "ωB97X-D3(BJ) relaxations and vibrations, and single points in four functionals, in PySCF, 2 runs (6 to 7 atoms): 70 to 207 s each on 8 vCPUs (AMD EPYC).", "ωB97X-D3(BJ) relaxations and vibrations, and single points in four functionals, in PySCF, 2 runs (2 to 3 atoms): 8 to 18 s each on 4 vCPUs (AMD EPYC).", "search for a reaction's path, with the learned potential OrbMol-v2 (9 atoms): 143 s on 16 vCPUs (AMD EPYC).", "ωB97X-D3(BJ) single points along a path, in PySCF (9 atoms): 98 s on 8 vCPUs (AMD EPYC).", "ωB97X-D3(BJ) relaxation of a complex, its vibrations, and single points in four functionals, in PySCF (9 atoms): 260 s on 8 vCPUs (AMD EPYC).", "CCSD(T) in a triple-zeta basis, and MP2 in that and a quadruple-zeta one, in PySCF, 2 runs (6 to 7 atoms): 134 to 165 s each on 8 vCPUs (AMD EPYC).", "CCSD(T) in a triple-zeta basis, and MP2 in that and a quadruple-zeta one, in PySCF, 2 runs (2 to 3 atoms): 4 to 5 s each on 4 vCPUs (AMD EPYC)."]}